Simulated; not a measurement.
{"material": "P-4m2 AlGaAs₂(112) [zincblende (110)] on R32 Ga₇Te₁₀(01-12)", "family": "junctions of semiconductors and insulators", "design": {"substrate": "Ga7Te10", "film": "AlGaAs2", "fit": 1}, "method": "One abrupt interface between two stoichiometric slabs in vacuum, at 0 K, with the film strained to the substrate. Indices are on the axes of each space group's standard setting. Each crystal was relaxed beforehand in r²SCAN+rVV10 in VASP. The learned potential PET-MAD ranked its faces and endings, and with D3 chose the arrangement, and but for magnetic metals and some other magnets set the film's thinning and inner displacements and each slab's far face, which DFT holds as they are. r²SCAN+rVV10 in our DFT code (PAW, 480 eV, dipole correction) relaxed up to 6 Å on each side of the interface, and the same atoms of each slab alone, for up to three pairs of endings. The values are those of the pair with the highest work of separation less the cost of its two cuts, which is the potential's less what the bare slabs gain in DFT. Band edges are those of the unstrained bulk crystals in HSE06, plus any spin–orbit shift from r²SCAN in VASP, lined up by the atoms' potentials in each slab's middle, and followed to the interface along any field there.", "check_against_measurements": {"summary": "The valence offsets were compared with published measurements on 103 pairs, whatever face was measured, and the conduction offsets on 40, many of them derived from measured gaps. They were 0.91 and 0.93 eV off (root mean square). Half of the valence offsets were within 0.38 eV, but 19 missed by over 1 eV, and the worst by 3.9 eV. Sorted afterwards, those with a face that is said to be made neutral by a partly filled plane, or with a warning of a field, did no better than predicting no change, and those with a gap of over 6 eV were about 1.2 eV off. The work and the dipole are unchecked. About a fifth of the library was added after this comparison: most of its magnets, ordered alloys and semimetals, every crystal of over 24 atoms, and those with Pr, Nd or a noble gas.", "properties": {"valence offset": {"bar": "missed, with a mean error in a change of 0.92 eV, against a bar of 0.35 and 1.76 for predicting no change", "least_change_taken_as_resolved": "0.95 eV"}, "conduction offset": {"bar": "missed, with a mean error in a change of 0.70 eV, against a bar of 0.35 and 1.42 for predicting no change", "least_change_taken_as_resolved": "0.95 eV"}}}, "warnings": ["Only those faces of Ga₇Te₁₀ that have small cells were tried, so it may have one of lower energy.", "AlGaAs₂ is a small ordered cell, which stands for a crystal whose mixed atoms are usually disordered. Its gap and band edges may differ from a random one's by a few tenths of an eV.", "Nothing tests how far the two crystals would react in time, or whether this interface could be grown. Other faces, endings or oxygen contents can give very different values."], "caution": "Some of these results are doubtful; see the notes after them.", "substrate": {"formula": "Ga7Te10", "space_group": "R32", "lattice_lengths_A": [14.383, 14.383, 17.891], "face": "(01-12)", "cells_in_the_ending": 1, "outer_planes_before_relaxing": "Te, Ga₂Te at 0.7 Å, GaTe at 1.1 Å, Te₂ at 1.6 Å (the cut goes through a plane of Te₂, and leaves it partly filled, with Te)", "on_the_relaxed_bare_face": "each element's outermost atom lies at a depth of 0.0 Å for Te and 1.3 Å for Ga", "hse06_gap_eV": 1.49, "r2scan_rvv10_gap_without_spin_orbit_coupling_eV": 1.15, "spin_orbit_coupling_included": true, "bare_ionisation_energy_eV": 5.57, "bare_electron_affinity_eV": 4.08}, "film": {"formula": "AlGaAs2", "space_group": "P-4m2", "lattice_lengths_A": [3.996, 3.996, 5.672], "face": "(112)", "cells_in_the_ending": 1, "outer_planes_before_relaxing": "AlGaAs₂, AlGaAs₂ at 2.0 Å", "on_the_relaxed_bare_face": "each element's outermost atom lies at a depth of 0.0 Å for As, 0.7 Å for Ga and 0.7 Å for Al", "note": "The lattice lengths are the unstrained crystal's, and the bare levels the strained film's.", "hse06_gap_eV": 1.75, "r2scan_rvv10_gap_without_spin_orbit_coupling_eV": 1.46, "spin_orbit_coupling_included": true, "bare_ionisation_energy_eV": 5.6, "bare_electron_affinity_eV": 3.85}, "fit": "3 cells of AlGaAs₂(112) on 1 of Ga₇Te₁₀(01-12), with [20-1] along [01-1-1], in 147.0 Å² and 268 atoms; the film is strained by +4.3% and +3.8% in the plane and −1.9% along its normal", "values": {"valence_offset_eV": -0.3, "conduction_offset_eV": -0.04, "work_of_separation_J_per_m2": 0.61, "shortest_distance_across_A": 2.4, "interface_dipole_eV": -0.27, "alignment": "between types I and II, as the two conduction edges are nearly level"}, "standard_errors": {"valence_offset_eV": 0.1, "conduction_offset_eV": 0.1, "interface_dipole_eV": 0.1}, "definitions": {"valence_offset_eV": "The film's valence edge less the substrate's.", "conduction_offset_eV": "The film's conduction edge less the substrate's.", "work_of_separation_J_per_m2": "The energy to part the interface into two relaxed slabs, with the film still strained.", "shortest_distance_across_A": "The shortest distance between an atom of the substrate and one of the film.", "interface_dipole_eV": "How far joining raises the film's levels against the substrate's, from where a common vacuum level puts them.", "standard_errors": "Rough allowances for tied endings, a field in a slab, charge in r²SCAN's bands or a semimetal's gap on the k-mesh. They aren't statistical, and leave out the method's own error."}, "search": ["the learned potential PET-MAD, with D3's dispersion, relaxed 32 placings, and has a work of separation of 0.60 J/m² for this one", "Ga₇Te₁₀ ends, before relaxing and in one cell of its face, in Te, Ga₂Te at 0.7 Å, GaTe at 1.1 Å, Te₂ at 1.6 Å (the cut goes through a plane of Te₂, and leaves it partly filled, with Te)", "AlGaAs₂ ends, before relaxing and in one cell of its face, in AlGaAs₂, AlGaAs₂ at 2.0 Å", "AlGaAs₂'s indices are on its ordered cell's axes, and its (112) is the (110) face of its parent zincblende"], "other_endings": [], "bonding": "shortest distance across 2.40 Å (Ga–Ga, the film's atom first); contacts within 1.17 times their covalent radii and 0.7 Å of both atoms' shortest: Ga–Ga 0.7 per nm² at 2.40 Å, As–Ga 2.0 per nm² at 2.42–2.54 Å, As–Te 1.4 per nm² at 2.62–2.74 Å, Al–Te 1.4 per nm² at 2.63–2.69 Å, Ga–Te 1.4 per nm² at 2.80–2.84 Å", "structure": {"cell_A": [[10.224, 0.0, 0.0], [0.0, 14.383, 0.0], [0.0, 0.0, 64.0]], "symbols": "Te Ga Ga Te Ga Te Te Te Te Ga Te Te Te Ga Te Ga Ga Ga Ga Te Ga Te Te Te Ga Te Te Te Te Ga Te Ga Ga Te Te Ga Ga Te Ga Te Te Te Te Ga Te Te Te Ga Te Ga Ga Ga Ga Te Ga Te Te Te Ga Te Te Te Te Ga Te Ga Ga Te Te Ga Ga Te Ga Te Te Te Te Ga Te Te Te Ga Te Ga Ga Ga Ga Te Ga Te Te Te Ga Te Te Te Te Ga Te Ga Ga Te Te Ga Ga Te Ga Te Te Te Te Ga Te Te Te Ga Te Ga Ga Ga Ga Te Ga Te Te Te Ga Te Te Te Te Ga Te Ga Ga Te As Ga Al As As Ga Al As As Ga Al As As Ga Al As As Ga Al As As Ga Al As As Ga Al As As Ga Al As As Ga Al As As Ga Al As As Ga Al As As Ga Al As As Ga Al As As Ga Al As As Ga Al As As Ga Al As As Ga Al As As Ga Al As As Ga Al As As Ga Al As As Ga Al As As Ga Al As As Ga Al As As Ga Al As As Ga Al As As Ga Al As As Ga Al As As Ga Al As As Ga Al As As Ga Al As As Ga Al As As Ga Al As As Ga Al As", "substrate_atoms": 136, "positions_from_the_learned_potential_A": [[0.3, 5.99, 7.15], [9.06, 10.29, 8.26], [4.65, 3.67, 8.04], [7.86, 12.61, 7.98], [9.47, 0.11, 8.83], [7.32, 8.45, 8.37], [8.71, 2.45, 8.39], [4.73, 0.68, 8.75], [1.29, 10.12, 8.65], [1.19, 7.51, 8.9], [3.77, 7.21, 9.49], [2.02, 3.57, 9.62], [4.52, 11.44, 10.12], [6.68, 1.88, 9.97], [1.13, 13.74, 10.43], [6.94, 12.2, 10.52], [2.99, 1.35, 10.61], [8.12, 8.37, 10.83], [3.73, 4.99, 10.96], [10.02, 6.6, 11.09], [4.26, 9.13, 11.25], [6.25, 4.32, 10.79], [8.83, 10.8, 11.77], [7.22, 0.08, 11.9], [9.83, 0.29, 12.44], [9.84, 2.92, 12.49], [6.19, 7.91, 12.6], [2.18, 9.57, 12.88], [3.7, 1.23, 13.11], [1.04, 7.19, 13.35], [3.05, 5.44, 13.51], [7.16, 10.14, 13.73], [1.98, 3.02, 13.74], [0.32, 13.11, 14.35], [5.43, 11.93, 14.35], [8.88, 3.02, 14.97], [3.7, 10.14, 14.98], [7.81, 5.44, 15.2], [9.82, 7.19, 15.36], [7.16, 1.23, 15.59], [8.68, 9.57, 15.83], [4.67, 7.91, 16.1], [1.01, 2.89, 16.22], [1.06, 0.24, 16.31], [3.67, 0.0, 16.8], [2.02, 10.77, 16.95], [4.48, 4.23, 17.34], [6.59, 9.16, 17.44], [0.92, 6.57, 17.6], [6.93, 4.98, 17.68], [2.8, 8.41, 17.94], [7.96, 1.22, 18.03], [3.83, 12.18, 18.29], [9.83, 13.76, 18.37], [4.17, 1.97, 18.54], [6.27, 11.42, 18.63], [8.73, 3.58, 19.02], [7.08, 7.19, 19.17], [9.69, 7.43, 19.67], [9.75, 10.08, 19.75], [6.09, 0.72, 19.87], [2.08, 2.37, 20.15], [3.6, 8.42, 20.38], [0.93, 0.0, 20.62], [2.95, 12.63, 20.77], [7.05, 2.95, 21.0], [1.88, 10.21, 21.01], [0.21, 5.92, 21.62], [5.32, 4.74, 21.62], [8.77, 10.21, 22.23], [3.6, 2.95, 22.24], [7.7, 12.63, 22.47], [9.72, 0.0, 22.62], [7.05, 8.42, 22.86], [8.57, 2.37, 23.09], [4.56, 0.72, 23.37], [0.9, 10.08, 23.49], [0.96, 7.43, 23.57], [3.57, 7.19, 24.07], [1.92, 3.58, 24.22], [4.37, 11.42, 24.61], [6.48, 1.97, 24.7], [0.82, 13.76, 24.86], [6.82, 12.18, 24.95], [2.69, 1.22, 25.21], [7.85, 8.41, 25.3], [3.72, 4.98, 25.56], [9.72, 6.57, 25.64], [4.06, 9.16, 25.8], [6.17, 4.23, 25.9], [8.62, 10.77, 26.29], [6.98, 0.0, 26.44], [9.59, 0.24, 26.93], [9.64, 2.89, 27.02], [5.98, 7.91, 27.14], [1.97, 9.57, 27.41], [3.49, 1.23, 27.64], [0.83, 7.19, 27.88], [2.84, 5.44, 28.04], [6.94, 10.14, 28.26], [1.77, 3.02, 28.27], [0.11, 13.11, 28.89], [5.22, 11.93, 28.89], [8.66, 3.02, 29.5], [3.49, 10.14, 29.51], [7.59, 5.44, 29.73], [9.61, 7.19, 29.89], [6.95, 1.23, 30.13], [8.47, 9.57, 30.36], [4.34, 7.89, 30.65], [0.8, 2.95, 30.77], [0.98, 0.3, 30.79], [3.58, 0.4, 31.49], [1.84, 10.97, 31.38], [4.16, 4.37, 31.61], [6.33, 9.08, 31.89], [0.69, 6.66, 32.29], [6.63, 4.92, 32.1], [2.48, 8.62, 32.46], [7.68, 1.08, 32.65], [4.24, 12.24, 31.63], [9.76, 13.85, 32.86], [4.13, 2.5, 33.4], [5.88, 11.19, 33.24], [8.24, 3.5, 33.64], [7.0, 7.13, 33.54], [9.54, 7.8, 34.36], [9.22, 10.25, 33.7], [6.14, 14.32, 34.5], [1.97, 2.55, 35.02], [2.49, 8.7, 35.13], [0.81, 0.2, 35.06], [2.76, 12.78, 34.9], [5.92, 3.23, 34.95], [0.87, 10.82, 35.28], [4.93, 5.93, 35.47], [2.92, 4.95, 56.85], [3.96, 9.97, 56.2], [0.54, 12.38, 56.2], [9.73, 7.32, 56.83], [9.64, 10.8, 54.73], [3.71, 6.04, 54.77], [0.3, 8.44, 54.79], [2.83, 8.41, 54.7], [9.68, 7.23, 52.77], [0.32, 12.05, 52.74], [3.72, 9.65, 52.73], [2.85, 4.84, 52.75], [2.85, 8.4, 50.79], [0.31, 8.44, 50.79], [3.72, 6.04, 50.79], [9.66, 10.82, 50.78], [2.84, 4.81, 48.83], [3.71, 9.64, 48.83], [0.31, 12.04, 48.82], [9.65, 7.23, 48.82], [9.65, 10.81, 46.87], [3.7, 6.05, 46.87], [0.3, 8.45, 46.86], [2.83, 8.43, 46.86], [9.64, 7.22, 44.9], [0.29, 12.05, 44.9], [3.7, 9.65, 44.9], [2.82, 4.84, 44.9], [2.82, 8.42, 42.94], [0.28, 8.46, 42.94], [3.7, 6.06, 42.93], [9.63, 10.84, 42.93], [2.79, 4.82, 41.03], [3.67, 9.67, 40.99], [0.31, 12.03, 40.99], [9.66, 7.22, 40.91], [9.53, 10.68, 39.15], [3.74, 6.18, 39.25], [0.25, 8.4, 38.86], [2.79, 8.46, 38.98], [9.4, 7.1, 36.8], [6.76, 7.29, 37.18], [3.93, 9.73, 37.17], [3.05, 5.0, 37.25], [9.74, 0.15, 56.85], [0.55, 5.18, 56.2], [7.35, 7.58, 56.2], [6.32, 2.52, 56.83], [6.23, 6.0, 54.73], [0.3, 1.24, 54.77], [7.11, 3.65, 54.79], [9.64, 3.61, 54.7], [6.27, 2.44, 52.77], [7.13, 7.26, 52.74], [0.31, 4.85, 52.73], [9.66, 0.04, 52.75], [9.66, 3.61, 50.79], [7.13, 3.65, 50.79], [0.31, 1.25, 50.79], [6.25, 6.02, 50.78], [9.66, 0.02, 48.83], [0.3, 4.85, 48.83], [7.12, 7.24, 48.82], [6.24, 2.43, 48.82], [6.24, 6.02, 46.87], [0.3, 1.26, 46.87], [7.12, 3.65, 46.86], [9.64, 3.64, 46.86], [6.24, 2.42, 44.9], [7.11, 7.26, 44.9], [0.3, 4.86, 44.9], [9.64, 0.04, 44.9], [9.64, 3.63, 42.94], [7.1, 3.66, 42.94], [0.29, 1.26, 42.93], [6.22, 6.04, 42.93], [9.63, 0.01, 40.98], [0.26, 4.85, 40.97], [7.15, 7.32, 41.05], [6.25, 2.43, 40.96], [6.22, 6.06, 39.2], [0.28, 1.2, 39.01], [7.09, 3.74, 39.05], [9.65, 3.61, 38.91], [6.1, 2.44, 37.22], [3.59, 2.59, 37.27], [0.53, 5.08, 37.26], [9.68, 14.27, 37.06], [6.33, 9.74, 56.85], [7.36, 0.38, 56.2], [3.95, 2.79, 56.2], [2.91, 12.11, 56.83], [2.83, 1.21, 54.73], [7.11, 10.83, 54.77], [3.71, 13.24, 54.79], [6.23, 13.2, 54.7], [2.86, 12.03, 52.77], [3.73, 2.46, 52.74], [7.13, 0.06, 52.73], [6.25, 9.63, 52.75], [6.26, 13.2, 50.79], [3.72, 13.24, 50.79], [7.13, 10.84, 50.79], [2.84, 1.23, 50.78], [6.25, 9.61, 48.83], [7.12, 0.06, 48.83], [3.72, 2.45, 48.82], [2.83, 12.02, 48.82], [2.83, 1.22, 46.87], [7.11, 10.85, 46.87], [3.71, 13.24, 46.86], [6.24, 13.22, 46.86], [2.83, 12.01, 44.9], [3.7, 2.46, 44.9], [7.11, 0.06, 44.9], [6.23, 9.63, 44.9], [6.23, 13.22, 42.94], [3.69, 13.25, 42.94], [7.1, 10.85, 42.93], [2.82, 1.25, 42.93], [6.2, 9.64, 40.98], [7.11, 0.03, 40.94], [3.72, 2.49, 41.01], [2.84, 12.05, 40.94], [2.78, 1.23, 39.09], [7.01, 10.74, 38.92], [3.87, 13.37, 39.09], [6.33, 13.22, 38.88], [2.81, 12.0, 37.42], [0.26, 11.89, 37.33], [7.15, 0.18, 36.91], [6.34, 9.68, 36.79]], "relaxed_positions_A": [[0.3, 5.99, 7.15], [9.06, 10.29, 8.26], [4.65, 3.67, 8.04], [7.86, 12.61, 7.98], [9.47, 0.11, 8.83], [7.32, 8.45, 8.37], [8.71, 2.45, 8.39], [4.73, 0.68, 8.75], [1.29, 10.12, 8.65], [1.19, 7.51, 8.9], [3.77, 7.21, 9.49], [2.02, 3.57, 9.62], [4.52, 11.44, 10.12], [6.68, 1.88, 9.97], [1.13, 13.74, 10.43], [6.94, 12.2, 10.52], [2.99, 1.35, 10.61], [8.12, 8.37, 10.83], [3.73, 4.99, 10.96], [10.02, 6.6, 11.09], [4.26, 9.13, 11.25], [6.25, 4.32, 10.79], [8.83, 10.8, 11.77], [7.22, 0.08, 11.9], [9.83, 0.29, 12.44], [9.84, 2.92, 12.49], [6.19, 7.91, 12.6], [2.18, 9.57, 12.88], [3.7, 1.23, 13.11], [1.04, 7.19, 13.35], [3.05, 5.44, 13.51], [7.16, 10.14, 13.73], [1.98, 3.02, 13.74], [0.32, 13.11, 14.35], [5.43, 11.93, 14.35], [8.88, 3.02, 14.97], [3.7, 10.14, 14.98], [7.81, 5.44, 15.2], [9.82, 7.19, 15.36], [7.16, 1.23, 15.59], [8.68, 9.57, 15.83], [4.67, 7.91, 16.1], [1.01, 2.89, 16.22], [1.06, 0.24, 16.31], [3.67, 0.0, 16.8], [2.02, 10.77, 16.95], [4.48, 4.23, 17.34], [6.59, 9.16, 17.44], [0.92, 6.57, 17.6], [6.93, 4.98, 17.68], [2.8, 8.41, 17.94], [7.96, 1.22, 18.03], [3.83, 12.18, 18.29], [9.83, 13.76, 18.37], [4.17, 1.97, 18.54], [6.27, 11.42, 18.63], [8.73, 3.58, 19.02], [7.08, 7.19, 19.17], [9.69, 7.43, 19.67], [9.75, 10.08, 19.75], [6.09, 0.72, 19.87], [2.08, 2.37, 20.15], [3.6, 8.42, 20.38], [0.93, 0.0, 20.62], [2.95, 12.63, 20.77], [7.05, 2.95, 21.0], [1.88, 10.21, 21.01], [0.21, 5.92, 21.62], [5.32, 4.74, 21.62], [8.77, 10.21, 22.23], [3.6, 2.95, 22.24], [7.7, 12.63, 22.47], [9.72, 0.0, 22.62], [7.05, 8.42, 22.86], [8.57, 2.37, 23.09], [4.56, 0.72, 23.37], [0.9, 10.08, 23.49], [0.96, 7.43, 23.57], [3.57, 7.19, 24.07], [1.92, 3.58, 24.22], [4.37, 11.42, 24.61], [6.48, 1.97, 24.7], [0.82, 13.76, 24.86], [6.82, 12.18, 24.95], [2.69, 1.22, 25.21], [7.85, 8.41, 25.3], [3.72, 4.98, 25.56], [9.72, 6.57, 25.64], [4.06, 9.16, 25.8], [6.17, 4.23, 25.9], [8.62, 10.77, 26.29], [6.98, 0.0, 26.44], [9.59, 0.24, 26.93], [9.64, 2.89, 27.02], [5.98, 7.91, 27.14], [1.97, 9.57, 27.41], [3.49, 1.23, 27.64], [0.83, 7.19, 27.88], [2.84, 5.44, 28.04], [6.94, 10.14, 28.26], [1.77, 3.02, 28.27], [0.11, 13.11, 28.89], [5.22, 11.93, 28.89], [8.66, 3.02, 29.5], [3.49, 10.14, 29.51], [7.59, 5.44, 29.73], [9.61, 7.19, 29.89], [6.95, 1.23, 30.13], [8.47, 9.57, 30.36], [4.32, 7.88, 30.64], [0.78, 2.94, 30.76], [0.99, 0.29, 30.78], [3.55, 0.37, 31.56], [1.82, 10.95, 31.39], [4.19, 4.37, 31.66], [6.32, 9.09, 31.85], [0.69, 6.67, 32.31], [6.66, 4.94, 32.1], [2.49, 8.63, 32.47], [7.66, 1.1, 32.66], [4.22, 12.23, 31.57], [9.75, 13.89, 32.86], [4.14, 2.53, 33.52], [5.83, 11.18, 33.22], [8.24, 3.52, 33.68], [7.0, 7.15, 33.52], [9.51, 7.8, 34.35], [9.18, 10.26, 33.7], [6.12, 14.3, 34.49], [1.86, 2.64, 35.13], [2.49, 8.7, 35.15], [0.75, 0.24, 35.07], [2.75, 12.84, 34.92], [5.92, 3.38, 35.01], [0.87, 10.84, 35.23], [4.95, 5.96, 35.51], [2.94, 4.94, 56.86], [3.98, 9.97, 56.2], [0.56, 12.37, 56.21], [9.75, 7.32, 56.84], [9.67, 10.79, 54.73], [3.73, 6.04, 54.78], [0.32, 8.44, 54.8], [2.85, 8.4, 54.71], [9.7, 7.23, 52.78], [0.34, 12.05, 52.75], [3.74, 9.65, 52.74], [2.87, 4.84, 52.76], [2.87, 8.4, 50.8], [0.33, 8.44, 50.8], [3.75, 6.04, 50.79], [9.68, 10.82, 50.79], [2.86, 4.81, 48.84], [3.73, 9.64, 48.84], [0.33, 12.04, 48.83], [9.67, 7.23, 48.83], [9.67, 10.81, 46.87], [3.73, 6.05, 46.87], [0.33, 8.45, 46.87], [2.85, 8.43, 46.87], [9.67, 7.22, 44.91], [0.31, 12.05, 44.91], [3.73, 9.65, 44.9], [2.85, 4.84, 44.9], [2.85, 8.42, 42.95], [0.31, 8.46, 42.95], [3.72, 6.06, 42.94], [9.66, 10.84, 42.94], [2.81, 4.82, 41.04], [3.68, 9.67, 40.99], [0.32, 12.02, 40.97], [9.69, 7.21, 40.92], [9.54, 10.65, 39.16], [3.78, 6.19, 39.24], [0.26, 8.36, 38.83], [2.82, 8.47, 38.99], [9.44, 7.01, 36.77], [6.84, 7.29, 37.16], [3.97, 9.74, 37.15], [3.07, 5.02, 37.27], [9.76, 0.15, 56.86], [0.57, 5.17, 56.2], [7.38, 7.58, 56.21], [6.34, 2.52, 56.84], [6.26, 6.0, 54.73], [0.32, 1.24, 54.78], [7.14, 3.65, 54.8], [9.66, 3.61, 54.71], [6.29, 2.44, 52.78], [7.16, 7.25, 52.75], [0.33, 4.85, 52.74], [9.68, 0.04, 52.76], [9.69, 3.61, 50.8], [7.15, 3.65, 50.8], [0.34, 1.25, 50.79], [6.27, 6.02, 50.79], [9.68, 0.02, 48.84], [0.33, 4.85, 48.84], [7.15, 7.24, 48.83], [6.27, 2.43, 48.83], [6.27, 6.01, 46.87], [0.32, 1.26, 46.87], [7.14, 3.65, 46.87], [9.67, 3.63, 46.87], [6.26, 2.42, 44.91], [7.13, 7.25, 44.91], [0.32, 4.85, 44.9], [9.66, 0.04, 44.9], [9.66, 3.63, 42.95], [7.12, 3.66, 42.95], [0.31, 1.26, 42.94], [6.25, 6.04, 42.94], [9.66, 0.01, 40.98], [0.28, 4.84, 40.95], [7.17, 7.32, 41.04], [6.28, 2.43, 40.98], [6.27, 6.06, 39.19], [0.27, 1.21, 39.0], [7.13, 3.73, 39.04], [9.68, 3.6, 38.91], [6.12, 2.43, 37.23], [3.61, 2.62, 37.32], [0.55, 4.84, 37.01], [9.66, 14.24, 37.09], [6.35, 9.74, 56.86], [7.39, 0.38, 56.2], [3.97, 2.79, 56.21], [2.93, 12.11, 56.84], [2.85, 1.21, 54.73], [7.14, 10.83, 54.78], [3.73, 13.24, 54.8], [6.26, 13.2, 54.71], [2.88, 12.03, 52.78], [3.75, 2.46, 52.75], [7.15, 0.06, 52.74], [6.28, 9.63, 52.76], [6.28, 13.2, 50.8], [3.74, 13.23, 50.8], [7.15, 10.83, 50.79], [2.86, 1.23, 50.79], [6.27, 9.61, 48.84], [7.14, 0.05, 48.84], [3.74, 2.45, 48.83], [2.86, 12.02, 48.83], [2.86, 1.22, 46.87], [7.14, 10.85, 46.87], [3.73, 13.24, 46.87], [6.26, 13.22, 46.87], [2.85, 12.01, 44.91], [3.72, 2.46, 44.91], [7.13, 0.06, 44.9], [6.25, 9.63, 44.9], [6.25, 13.21, 42.95], [3.72, 13.25, 42.95], [7.13, 10.85, 42.94], [2.84, 1.25, 42.94], [6.21, 9.64, 40.99], [7.14, 0.04, 40.94], [3.74, 2.49, 41.01], [2.86, 12.05, 40.96], [2.78, 1.23, 39.1], [7.03, 10.74, 38.92], [3.88, 13.38, 39.09], [6.35, 13.22, 38.9], [2.84, 12.0, 37.41], [0.27, 11.86, 37.32], [7.14, 0.17, 36.91], [6.39, 9.69, 36.8]], "largest_force_eV_per_A": 0.031}, "notes_on_the_results": {"warnings": ["The slab of Ga₇Te₁₀ carries a field, by which its levels are put 0.66 eV lower at the interface than in its middle. The values are less sure for that.", "Alone, the slab of Ga₇Te₁₀ has states deep in its gap, as a face that isn't fully reconstructed does. Its bare levels, the dipole and the work may therefore be far from a real surface's, and so may the line-up where the crystals hardly bond.", "The joined cell has next to no gap in r²SCAN, so the offsets depend on how the states there are filled.", "The joined cell has rearranged, moving an atom of Te in Ga₇Te₁₀ by 1.4 Å, and another search could end elsewhere."]}, "run_times": ["structure search with the learned potential PET-MAD and D3 (268 atoms): 595 s on 16 vCPUs (Intel Xeon).", "r²SCAN+rVV10 potentials and edges of a bulk crystal in our DFT code, 2 runs (4 to 34 atoms): 7 to 32 s each on 16 vCPUs (Intel Xeon).", "HSE06 band edges of a bulk crystal in our DFT code (34 atoms): 57 s on 60 vCPUs (AMD EPYC).", "HSE06 band edges of a bulk crystal in our DFT code (4 atoms): 9 s on 16 vCPUs (AMD EPYC).", "r²SCAN+rVV10 relaxation of a slab in our DFT code, 3 runs (132 to 268 atoms): 138 to 1,194 s each on 16 vCPUs (AMD EPYC).", "r²SCAN+rVV10 single point of a slab in our DFT code, 3 runs (132 to 268 atoms): 66 to 529 s each on 16 vCPUs (AMD EPYC)."]}